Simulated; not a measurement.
{"subject": "a clean grain boundary", "material": "Si (diamond)", "boundary": "Σ13 (320)[001] symmetric tilt boundary", "method": "Plane-wave PAW DFT in our DFT code, at 0 K, without vibrations or spin–orbit coupling. The cell is a periodic bicrystal of 80 atoms, with two equivalent boundaries about 15 Å apart. r²SCAN relaxed its atoms (to 0.01 eV/Å, from a shaken start in place of the program's test for saddles) and its third vector, with the other two held at r²SCAN's bulk lattice. The boundary's energy is the bicrystal's excess over the perfect crystal, on the same k-points in the plane. The work of separation is the energy to part one boundary into two faces in the same repeat, so it has no plastic work and no larger reconstruction. The faces are as the cut leaves them, and may keep part of the boundary. r²SCAN relaxed the faces on a coarser mesh, and their energy is on the bicrystal's. The values in HSE06 and PBEsol are single points on r²SCAN's structures, scaled evenly to each method's own bulk volume. The bicrystal's mesh has 8 k-points (5 in HSE06), a Gaussian smearing of 0.01 eV is extrapolated to none, and the smooth cutoff's middle is 450 eV in r²SCAN, 300 eV in HSE06 and 450 eV in PBEsol. The search for lower electronic states was on for these energies.", "search": "Potentials only proposed the structures. 589 trials, many with annealing, varied the grains' slide and the boundary's number of atoms, in repeats of up to 2 coincidence cells. Most ran on Tersoff's and Kumagai's potentials for silicon, scaled to this lattice, and the learned potential PET-MAD ranked the best. The first two searches, which were independent, ended on the same energy. No other form came close on the potential, and r²SCAN relaxed this one. The cut is the weakest that the potential found among 52 flat and wavy ones, with the two weakest compared in r²SCAN.", "lab_check": "Our energies of semiconductors' boundaries have no lab check, as we found no usable measurement in Si or Ge.", "our_tests": "These are of samples from all our crystals. Of 62 boundaries searched again, about three times as long and from other seeds, 4 fell by 3 to 5% in energy and no other by over 1%. In 30, grains 1.7 times as thick changed the energy by 1.3% on average (at most 6.5%), and the excess volume by 0.03 Å (10% of its mean). Relaxing 13 again, with no symmetry and the program's own tolerances and test for saddles, left 12 within 0.5%, while one grain of the other transformed. On six, VASP's r²SCAN was within 3% of our DFT code's in the work of separation, and in the energy within 4%, or 0.003 J/m² for a twin of 0.02.", "doubts": ["Its work of separation is an upper bound, as a larger repeat or a further search may find a weaker cut."], "geometry": {"relation": "The upper grain is the lower one turned by 180° about the boundary's normal.", "disorientation_deg": 22.6, "lower_grain's_directions": {"x": "[001]", "y": "[2-30]"}, "r²SCAN_lattice_constants_A": [5.444, 5.444, 5.444], "in_series": ["symmetric tilt about [001], at 67.4° (the tilt angle, which is 0° on (100))"]}, "boundary_energy_J_m2": {"r²SCAN": 0.652, "HSE06": 0.641, "PBEsol": 0.55}, "work_of_separation_J_m2": {"r²SCAN": 2.67, "HSE06": 2.68, "PBEsol": 2.52}, "agreement": "The methods agree on the sign of the boundary's energy, and span 16% of r²SCAN's value. The methods agree on the sign of the work of separation, and span 6% of r²SCAN's value.", "r²SCAN_plain_faces": {"about": "r²SCAN relaxed the perfect crystal's slab, 14 Å thick or more and in its smallest repeat, at the flat cut on this plane that the potential found weakest. Where the grains' planes differ, it's the mean of their two slabs. The work to those faces is the work of that cleaving less the boundary's energy.", "work_of_cleaving_the_perfect_crystal_J_m2": 3.31, "work_of_separation_to_those_faces_J_m2": 2.66}, "r²SCAN_form": {"about": "A bond joins atoms within 2.95 Å. An atom is disturbed if its nearest shells, of twelve or more atoms, lie, as a root mean square, over a tenth of the shortest bond from their places in either grain. A hole's radius is the distance from its middle to the nearest nucleus. Counts are for one boundary.", "excess_volume_A3_per_A2": 0.0, "repeat_in_coincidence_cells": 1, "repeat's_area_A2": 53.4, "the_boundary's_plane_is": "no mirror or glide plane", "disturbed_atoms_per_nm2": 31.8, "net_bonds_missing_per_nm2": 0.0, "bonds_cut_in_separation_per_nm2": 11.2, "shortest_distances_A": {"bicrystal": {"Si–Si": 2.3}, "bulk": {"Si–Si": 2.36}}, "roomiest_hole's_radius_A": {"bicrystal": 2.53, "bulk": 2.36}}, "r²SCAN_sites": {"about": "The 12 most disturbed of the boundary's unlike sites, and then the bulk's.", "columns": ["element", "height_over_the_boundary_A", "in_each_repeat", "bonds", "shortest_bond_A", "mean_bond_A", "voronoi_volume_A3"], "rows": [["Si", 0.0, 1, 4, 2.32, 2.35, 20.1], ["Si", 0.74, 2, 4, 2.3, 2.33, 19.4], ["Si", 1.89, 2, 4, 2.32, 2.35, 20.3], ["Si", 1.16, 2, 4, 2.36, 2.43, 22.5], ["Si", 0.95, 2, 4, 2.3, 2.32, 19.0], ["Si", 1.0, 2, 4, 2.33, 2.38, 20.8], ["Si", 2.52, 2, 4, 2.3, 2.34, 19.1], ["Si", 3.72, 2, 4, 2.37, 2.37, 20.5], ["Si", 3.2, 2, 4, 2.34, 2.39, 20.7], ["Si", 2.98, 2, 4, 2.34, 2.36, 20.0], ["Si", 2.72, 2, 4, 2.34, 2.36, 19.9], ["Si", 4.32, 2, 4, 2.3, 2.34, 19.7], ["Si", "bulk", null, 4, 2.36, 2.36, 20.2]]}, "band_edges_eV": {"about": "The bicrystal's levels are of its sampled k-points alone, which can miss their extremes by tenths of an eV, and a level within about 0.05 eV of an edge can't be told from it. The grains' edges are the perfect crystal's, aligned by the potentials at the atoms in their middles, and where the grains differ, the edge nearer to midgap is taken, and their offset alone narrows the cell's gap. A level beyond its edge, or a gap wider than the crystal's, comes from that sampling or the thin grains, and means only that no level was found in the gap there.", "r²SCAN": {"gap": 0.79, "the_perfect_crystal's_gap": 0.8, "highest_filled_level_over_the_valence_edge": 0.04, "lowest_empty_level_over_the_conduction_edge": 0.03}, "HSE06": {"gap": 1.14, "the_perfect_crystal's_gap": 1.14, "highest_filled_level_over_the_valence_edge": 0.04, "lowest_empty_level_over_the_conduction_edge": 0.05}, "PBEsol": {"gap": 0.52, "the_perfect_crystal's_gap": 0.5, "highest_filled_level_over_the_valence_edge": 0.03, "lowest_empty_level_over_the_conduction_edge": 0.06}}, "r²SCAN_structure": {"about": "The relaxed bicrystal, in Cartesian Å. One boundary lies at z = 15.10, and the other at about 0.", "cell": [[5.444, 0.0, 0.0], [2.722, 9.815, 0.0], [0.0, 0.0, 30.191]], "atoms": ["Si 2.72 2.07 0.00", "Si 6.34 3.42 0.74", "Si 2.08 5.37 0.95", "Si 6.14 7.24 1.00", "Si 7.65 9.07 1.16", "Si 3.66 1.11 1.89", "Si 4.95 2.97 2.52", "Si 3.57 4.91 2.72", "Si 4.91 6.83 2.98", "Si 3.51 8.70 3.20", "Si 2.19 0.72 3.72", "Si 0.90 2.61 4.32", "Si 2.22 4.54 4.60", "Si 6.29 6.44 4.87", "Si 7.65 8.34 5.16", "Si 3.55 0.37 5.64", "Si 4.93 2.23 6.14", "Si 3.59 4.15 6.46", "Si 4.93 6.06 6.76", "Si 3.56 7.96 7.07", "Si 2.20 0.00 7.55", "Si 0.84 1.86 8.03", "Si 2.21 3.75 8.33", "Si 6.31 5.67 8.63", "Si 2.21 7.59 8.96", "Si 6.27 9.45 9.46", "Si 4.92 1.48 9.93", "Si 3.56 3.37 10.23", "Si 4.94 5.27 10.49", "Si 3.62 7.20 10.78", "Si 4.92 9.10 11.38", "Si 0.79 1.12 11.90", "Si 2.19 2.98 12.12", "Si 6.29 4.90 12.37", "Si 2.23 6.84 12.58", "Si 6.38 8.71 13.21", "Si 4.93 0.74 13.94", "Si 3.42 2.57 14.10", "Si 4.80 4.44 14.14", "Si 3.62 6.40 14.36", "Si 5.44 7.74 15.10", "Si 1.83 6.40 15.84", "Si 6.08 4.44 16.05", "Si 2.03 2.57 16.09", "Si 0.52 0.74 16.26", "Si 4.51 8.71 16.99", "Si 3.22 6.84 17.61", "Si 4.60 4.90 17.82", "Si 3.26 2.98 18.07", "Si 4.66 1.12 18.29", "Si 5.97 9.10 18.81", "Si 7.27 7.20 19.41", "Si 5.95 5.27 19.70", "Si 1.88 3.37 19.96", "Si 0.52 1.48 20.26", "Si 4.62 9.45 20.73", "Si 3.24 7.59 21.24", "Si 4.57 5.67 21.56", "Si 3.23 3.75 21.86", "Si 4.61 1.86 22.16", "Si 3.24 0.00 22.64", "Si 7.33 7.96 23.13", "Si 5.95 6.06 23.43", "Si 1.85 4.15 23.73", "Si 5.96 2.23 24.05", "Si 1.90 0.37 24.55", "Si 3.24 8.34 25.03", "Si 4.60 6.44 25.32", "Si 3.22 4.54 25.59", "Si 4.55 2.61 25.87", "Si 3.25 0.72 26.47", "Si 7.38 8.70 26.99", "Si 5.98 6.83 27.21", "Si 1.87 4.91 27.47", "Si 5.94 2.97 27.67", "Si 1.79 1.11 28.30", "Si 3.24 9.07 29.03", "Si 4.75 7.24 29.19", "Si 3.36 5.37 29.24", "Si 4.55 3.42 29.45"]}, "run_times": ["search for the boundary's low forms, on Tersoff's potential for silicon (in LAMMPS) and the learned potential PET-MAD: 582 s on 16 vCPUs (AMD EPYC).", "search for the boundary's low forms, on Kumagai's potential for silicon (in LAMMPS) and the learned potential PET-MAD: 336 s on 16 vCPUs (AMD EPYC).", "r²SCAN relaxation of the bulk, in our DFT code (2 atoms): 4 s on 16 vCPUs (AMD EPYC).", "r²SCAN relaxation of one form of the boundary, with single points of it and of the perfect crystal, in our DFT code (80 atoms): 42 s on 16 vCPUs (Intel Xeon).", "r²SCAN single points of the bicrystal and the perfect crystal, in our DFT code (80 atoms): 127 s on 16 vCPUs (Intel Xeon Platinum 8488C).", "search for the weakest cut, on the learned potential PET-MAD (80 atoms): 81 s on 16 vCPUs (AMD EPYC).", "r²SCAN relaxation and single point of the cleaved cell, in our DFT code, 2 runs (80 atoms): 288 to 310 s each on 16 vCPUs (Intel Xeon, Intel Xeon Platinum 8259CL).", "HSE06 relaxation of the bulk, in our DFT code (2 atoms): 17 s on 16 vCPUs (AMD EPYC).", "HSE06 single points of the bicrystal and the perfect crystal, in our DFT code (80 atoms): 21 s on one H100.", "HSE06 single point of the cleaved cell, in our DFT code (80 atoms): 17 s on one H100.", "PBEsol relaxation of the bulk, in our DFT code (2 atoms): 4 s on 16 vCPUs (AMD EPYC).", "PBEsol single points of the bicrystal and the perfect crystal, in our DFT code (80 atoms): 55 s on 16 vCPUs (Intel Xeon 6975P-C).", "PBEsol single point of the cleaved cell, in our DFT code (80 atoms): 81 s on 16 vCPUs (Intel Xeon 6975P-C).", "search for the perfect crystal's weakest flat cut, on the learned potential PET-MAD (38 atoms): 26 s on 8 vCPUs (AMD EPYC).", "r²SCAN relaxation and single point of the cleaved cell, in our DFT code (38 atoms): 66 s on 8 vCPUs (AMD EPYC)."]}